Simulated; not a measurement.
{"series": "Adsorption of W(NtBu)2(NMe2)2 on the Cl-ended (100) faces of Si and Ge", "what_changes": "the share of Ge", "about": "These values are gathered from the members' own records, and the series may have further members that aren't given here. A pair of members is compared in the methods that have both. The methods disagree on it if two put it in opposite orders, each by more than any stated margin, and it's otherwise too close to tell if one is within that margin. Signs are counted likewise. A percentage is null where the mean size is within the margin. Agreement between methods doesn't show that they're right.", "quantities": [{"quantity": "adsorption energy, in eV", "methods_and_checks": ["Plane-wave PAW DFT, with one adsorbate in a periodic slab's cell. A learned potential proposed the poses, r²SCAN+rVV10 relaxed the best, and the other functionals took its lowest structure, which they relaxed again on metals and left as it was elsewhere, so another form may be lower in them. Each value is for the lowest structure found in which the adsorbate stays whole, counted from the clean slab and the free adsorbate, and is negative for binding. A member that reacted in every start, or in effect in its lowest structure, is missing. Reactions weren't searched for and no barrier was calculated, so a member with no remark on a lower product may be only metastable too. Members can also differ in their cell, as each one's coverage shows, and unlike surfaces in their slab's thickness and in how fully they're ended."], "members": [{"member": "Si(100)-(2×1), with one Cl on each dimer atom", "note": "0.4 per nm²; no bond to the surface; its class is unchecked against measurements; its own record has a doubt", "r²SCAN+rVV10": -0.61, "rev-vdW-DF2": -0.53, "RPBE-D3": -0.54, "HSE06-D3": -0.67}, {"member": "Si₀.₅Ge₀.₅(100)-(2×1), with one Cl on each dimer atom", "note": "0.4 per nm²; no bond to the surface; its class is unchecked against measurements; its own record has a doubt", "r²SCAN+rVV10": -0.61, "rev-vdW-DF2": -0.54, "RPBE-D3": -0.56, "HSE06-D3": -0.67}, {"member": "Ge(100)-(2×1), with one Cl on each dimer atom", "note": "0.4 per nm²; no bond to the surface; its class is unchecked against measurements; its own record has a doubt", "r²SCAN+rVV10": -0.63, "rev-vdW-DF2": -0.55, "RPBE-D3": -0.57, "HSE06-D3": -0.65}], "agreement": {"margin": 0.05, "all methods": {"on_each_member's_sign": {"agree": 3, "disagree": 0}, "on_each_pair's_order": {"agree": 0, "disagree": 0, "too_close_to_tell": 3}}, "rev-vdW-DF2 against r²SCAN+rVV10": {"on_each_member's_sign": {"agree": 3, "disagree": 0}, "on_each_pair's_order": {"agree": 0, "disagree": 0, "too_close_to_tell": 3}, "mean_difference": 0.0767, "mean_absolute_difference_as_percent_of_the_mean_size": 12.4, "mean_absolute_difference_in_changes_between_members_as_percent_of_their_mean_size": null}, "RPBE-D3 against r²SCAN+rVV10": {"on_each_member's_sign": {"agree": 3, "disagree": 0}, "on_each_pair's_order": {"agree": 0, "disagree": 0, "too_close_to_tell": 3}, "mean_difference": 0.06, "mean_absolute_difference_as_percent_of_the_mean_size": 9.7, "mean_absolute_difference_in_changes_between_members_as_percent_of_their_mean_size": null}, "HSE06-D3 against r²SCAN+rVV10": {"on_each_member's_sign": {"agree": 3, "disagree": 0}, "on_each_pair's_order": {"agree": 0, "disagree": 0, "too_close_to_tell": 3}, "mean_difference": -0.0467, "mean_absolute_difference_as_percent_of_the_mean_size": 7.6, "mean_absolute_difference_in_changes_between_members_as_percent_of_their_mean_size": null}}}]}